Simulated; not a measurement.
{"series": "Adsorption of the methylsilanes on Ge(100)-(2×1), with one OH and one H on each dimer, and every OH on the same side of the row", "what_changes": "the number of methyl groups", "about": "These values are gathered from the members' own records, and the series may have further members that aren't given here. A pair of members is compared in the methods that have both. The methods disagree on it if two put it in opposite orders, each by more than any stated margin, and it's otherwise too close to tell if one is within that margin. Signs are counted likewise. A percentage is null where the mean size is within the margin. Agreement between methods doesn't show that they're right.", "quantities": [{"quantity": "adsorption energy, in eV", "methods_and_checks": ["Plane-wave PAW DFT, with one adsorbate in a periodic slab's cell. A learned potential proposed the poses, r²SCAN+rVV10 relaxed the best, and the other functionals took its lowest structure, which they relaxed again on metals and left as it was elsewhere, so another form may be lower in them. Each value is for the lowest structure found in which the adsorbate stays whole, counted from the clean slab and the free adsorbate, and is negative for binding. A member that reacted in every start, or in effect in its lowest structure, is missing. Reactions weren't searched for and no barrier was calculated, so a member with no remark on a lower product may be only metastable too. Members can also differ in their cell, as each one's coverage shows, and unlike surfaces in their slab's thickness and in how fully they're ended."], "members": [{"member": "SiH4", "note": "0.8 per nm²; no bond to the surface; its class is unchecked against measurements", "r²SCAN+rVV10": -0.31, "rev-vdW-DF2": -0.28, "RPBE-D3": -0.26, "HSE06-D3": -0.37, "ωB97M-V": -0.35}, {"member": "SiHMe3", "note": "0.8 per nm²; no bond to the surface; the search also met a lower product of a reaction, at -1.42 eV in r²SCAN+rVV10; its class is unchecked against measurements", "r²SCAN+rVV10": -0.41, "rev-vdW-DF2": -0.36, "RPBE-D3": -0.34, "HSE06-D3": -0.44, "ωB97M-V": -0.43}, {"member": "SiMe4", "note": "0.8 per nm²; no bond to the surface; its class is unchecked against measurements", "r²SCAN+rVV10": -0.38, "rev-vdW-DF2": -0.34, "RPBE-D3": -0.4, "HSE06-D3": -0.45, "ωB97M-V": -0.41}], "agreement": {"margin": 0.05, "all methods": {"on_each_member's_sign": {"agree": 3, "disagree": 0}, "on_each_pair's_order": {"agree": 2, "disagree": 0, "too_close_to_tell": 1}}, "rev-vdW-DF2 against r²SCAN+rVV10": {"on_each_member's_sign": {"agree": 3, "disagree": 0}, "on_each_pair's_order": {"agree": 2, "disagree": 0, "too_close_to_tell": 1}, "mean_difference": 0.04, "mean_absolute_difference_as_percent_of_the_mean_size": 10.9, "mean_absolute_difference_in_changes_between_members_as_percent_of_their_mean_size": 20.0}, "RPBE-D3 against r²SCAN+rVV10": {"on_each_member's_sign": {"agree": 3, "disagree": 0}, "on_each_pair's_order": {"agree": 2, "disagree": 0, "too_close_to_tell": 1}, "mean_difference": 0.0333, "mean_absolute_difference_as_percent_of_the_mean_size": 12.7, "mean_absolute_difference_in_changes_between_members_as_percent_of_their_mean_size": 90.0}, "HSE06-D3 against r²SCAN+rVV10": {"on_each_member's_sign": {"agree": 3, "disagree": 0}, "on_each_pair's_order": {"agree": 2, "disagree": 0, "too_close_to_tell": 1}, "mean_difference": -0.0533, "mean_absolute_difference_as_percent_of_the_mean_size": 14.5, "mean_absolute_difference_in_changes_between_members_as_percent_of_their_mean_size": 40.0}, "ωB97M-V against r²SCAN+rVV10": {"on_each_member's_sign": {"agree": 3, "disagree": 0}, "on_each_pair's_order": {"agree": 2, "disagree": 0, "too_close_to_tell": 1}, "mean_difference": -0.03, "mean_absolute_difference_as_percent_of_the_mean_size": 8.2, "mean_absolute_difference_in_changes_between_members_as_percent_of_their_mean_size": 20.0}}}]}